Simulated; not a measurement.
{"formula": "ZrVS4", "space_group": "C2/m", "property": "magnetic ground state among collinear orders", "method": {"name": "r²SCAN+rVV10", "program": "dft", "known_error": "On metals of V to Ni other than oxides and halides in our tests, it told rightly whether a magnet has a net moment or is an antiferromagnet in 82 of 96, made strong magnets' net moments 14% too large on average, and gave moments to 13 of 22 that have no magnetic order. Its competing phases and elements may have used any of our builds. Put on one zero, their energies agreed within 0.13 meV per atom in nine of ten, but about one magnetic run in fifty ended in another state."}, "notes": ["The moments are spins alone, and a site's is that within a sphere whose radius is about 0.4 of its atom's shortest bond.", "A label such as S1 counts that element's sites, in the structure's order.", "The polarisation is averaged over about 0.1 eV.", "In our tests, without rVV10, r²SCAN made most magnetic metals' net moments too large, a few by over half. A weak moment can be several times too large, and even a large one may not be real.", "Without a U, r²SCAN+rVV10 can turn an insulating sulfide or selenide with moments into a metal, as r²SCAN did GaV₄S₈ in our tests, though most such metals had no gap in HSE06 either."], "caution": "Some of these results are doubtful; see the notes after them.", "structure": {"cell": {"a": 13.009, "b": 3.499, "c": 6.026, "beta": 117.16}, "sites": [["Zr", "2a", 0, 0, 0], ["V", "2d", 0, 0.5, 0.5], ["S", "4i", 0.1207, 0, 0.7672], ["S", "4i", 0.3736, 0, 0.6928]], "relaxed_in": "r²SCAN+rVV10", "starting_structure": "a guess, made by putting other elements into a known structure and scaling its cell"}, "values": {"magnetic_order": "ferromagnetic", "kind_of_order_is_decided_in_this_method": false, "net_moment_μB_per_formula_unit": 1.0, "magnetisation_T": 0.096, "site_moments_μB": {"V": 1.11, "S1": -0.08, "S2": -0.06}, "spin_polarisation_at_fermi_level_percent": 99, "whole_band_gap_of_the_insulating_spin_eV": 0.62, "list_of_orders": [{"order": "parallel spins", "energy_meV_per_magnetic_atom": 0}, {"order": "spins opposed in none of the V–V pairs at 3.50 Å, none at 6.02 Å and all at 6.73 Å", "energy_meV_per_magnetic_atom": 3.2}, {"order": "spins opposed in none of the V–V pairs at 3.50 Å, half at 6.02 Å and none at 6.73 Å", "energy_meV_per_magnetic_atom": 29}, {"order": "spins opposed in half of the V–V pairs at 3.50 Å, none at 6.02 Å and 1/4 at 6.73 Å", "energy_meV_per_magnetic_atom": 36}, {"order": "spins opposed in all of the V–V pairs at 3.50 Å, all at 6.02 Å and half at 6.73 Å", "energy_meV_per_magnetic_atom": 38}]}, "ground_state": {"method": "r²SCAN+rVV10", "program": "dft", "energy_above_hull_meV_per_atom": 114}, "notes_on_the_results": {"notes": ["By their coarse meshes of k-points, the list's energies can be several meV off.", "The magnetic order is undecided, since the lowest states are too close to rank with confidence. One of them has opposed spins and no net moment, and the values are for another.", "This is the lowest state found from 13 collinear starts. The list's distances and energies, per V, are from rougher runs with fewer k-points, on the structure relaxed from parallel spins. With the two compared states relaxed and with the full k-points, the best other state lies 3.2 meV per V higher. The list leaves out further states, from +39 up.", "It is a half-metal, with its gap in the minority spin."]}}